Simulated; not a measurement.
{"formula": "Sr2Pt3O9", "space_group": "I23", "property": "magnetocrystalline anisotropy and orbital moments", "method": {"name": "r²SCAN with spin–orbit coupling, by second variation with a local stand-in for r²SCAN's exchange–correlation kernel in the spins' response", "program": "dft", "known_error": "On 20 ferromagnetic metals in our tests, given their measured structures and orders, it had the measured easy direction for 15 and the anisotropy constant within a factor of two for 10, but another order can reverse its sign."}, "notes": ["These values belong to the calculated collinear order, which may well not be the real one, and another order would have others.", "The finest k-mesh has 125 points, with 216 empty bands and a smearing of 0.1 eV.", "By its cubic symmetry the crystal has no anisotropy of second order.", "An element's sites are numbered as they come in the structure.", "The remaining notes are on the crystal's structure and ground state.", "Without a U, r²SCAN can turn an insulating oxide or halide with moments into a metal.", "r²SCAN can give a metal moments that are too large, or that the real one lacks, and can choose the wrong order."], "caution": "The crystal's structure or ground state is in some doubt; see the notes after the results.", "structure": {"cell": {"a": 9.285}, "sites": [["Sr", "8c", 0.1979, 0.1979, 0.1979], ["Pt", "12e", 0.3425, 0.5, 0], ["O", "12d", 0.3536, 0, 0], ["O", "24f", 0.0194, 0.3316, 0.7114]], "relaxed_in": "r²SCAN", "starting_structure": "a guess, made by putting other elements into another crystal's structure, and relaxing or resizing it with learned potentials"}, "values": {"anisotropy_constant_MJ_per_m3": null}, "ground_state": {"method": "r²SCAN", "program": "dft", "energy_above_hull_meV_per_atom": 0, "magnetic_order": "ferromagnetic", "kind_of_order_is_decided_in_this_method": false}, "notes_on_the_results": {"notes": ["None of the figures below is given as a value, since it is an oxide or a halide that comes out as a metal, which is often false and then spoils the anisotropy.", "Spin–orbit coupling is added to the collinear state by second variation. In r²SCAN the spin moments within atomic spheres are Pt 0.24, O1 0.15, O2 0.09 μB. The net spin moment gives μ₀M = 0.12 T.", "Orbital moments within atomic spheres, in second variation, with the spins along a, and positive where parallel to the atom's spin: Pt 0.084; O1 0.012; O2 0.012 μB.", "The remaining notes are on the crystal's structure and ground state.", "The magnetic order is undecided, since the lowest states are too close to rank with confidence.", "The ground state's Fermi level lies about 0.5 eV below a gap of about 1.7 eV, with 4 holes between them for every 28 atoms."]}, "run_times": {"this_property": ["r²SCAN single point with force-theorem magnetic anisotropy (28 atoms, 5×5×5 k-mesh, spin-polarised): 1.9 min on 16 vCPUs (AMD EPYC)."]}}